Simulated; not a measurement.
{"material": "amorphous Si₆₆Mg₁₈La₁₆ oxide", "family": "silicate, aluminate and oxynitride glasses", "design": {"Al": 0, "Mg": 18, "Sr": 0, "La": 16, "Y": 0, "Sc": 0, "Ta": 0, "Ti": 0, "nitrogen": 0}, "nominal_atomic_percent": {"Si": 24.09, "Mg": 6.57, "La": 5.84, "O": 63.5}, "method": "One small cell of this glass, which a learned potential quenched from the melt. r²SCAN in the DFT code relaxed the atoms without spin, in a cell whose volume the potential had set, and HSE06 was run on the result. A gap lies between a cell's highest filled and lowest empty levels at Γ, so tail and defect states count. The formation energy is from the elements' crystals and O₂ and N₂ molecules, with no correction. The quench is many orders of magnitude faster than any real melt's, and the glass has no hydrogen or pores, so a deposited film may be denser or lighter. This composition may crystallise or unmix when it is really melted.", "check_against_measurements": "None of these values has been checked against measurements.", "atoms_in_the_cell": {"La": 6, "Mg": 5, "O": 52, "Si": 19}, "shows_crystalline_order": false, "formation_energy_ev_per_atom": -3.06, "r2scan_gap_ev": 4.264, "hse06_gap_ev": 5.495, "relaxation": {"converged": true, "steps": 7, "energy_change_ev": -0.127, "largest_force_left_ev_per_angstrom": 0.042}, "structure_from_the_learned_potential": {"cubic_cell_side_angstrom": 10.583, "positions_angstrom": {"La": [[7.084, 4.667, 10.132], [7.431, 0.617, 8.343], [0.764, 2.152, 1.314], [9.194, 8.324, 10.308], [2.234, 8.61, 8.159], [3.601, 1.818, 6.506]], "Mg": [[2.622, 8.397, 4.464], [9.365, 4.588, 2.313], [6.938, 0.86, 4.959], [9.908, 9.863, 4.049], [2.786, 5.249, 5.667]], "O": [[3.133, 1.836, 0.243], [2.222, 10.534, 1.557], [5.708, 10.581, 6.621], [9.257, 5.999, 9.959], [8.354, 4.716, 6.483], [0.438, 2.876, 3.431], [5.944, 5.805, 8.499], [6.462, 8.979, 2.363], [3.817, 6.861, 9.589], [1.382, 6.105, 9.745], [7.609, 5.511, 1.767], [7.751, 1.932, 6.351], [0.066, 4.097, 8.625], [10.277, 3.064, 6.108], [8.603, 2.122, 3.962], [4.896, 0.018, 1.018], [9.717, 0.683, 7.925], [2.124, 3.651, 6.896], [7.498, 3.145, 8.484], [2.908, 5.741, 1.325], [3.802, 3.844, 4.858], [1.057, 9.097, 3.506], [10.513, 0.85, 5.162], [5.13, 6.448, 2.433], [7.925, 9.676, 4.433], [8.852, 2.785, 1.403], [5.109, 8.239, 7.681], [10.351, 9.337, 6.225], [3.381, 9.286, 6.018], [5.417, 3.288, 0.224], [5.941, 3.795, 6.288], [0.21, 4.368, 0.74], [3.487, 6.391, 7.1], [1.684, 0.421, 7.158], [0.579, 8.526, 0.877], [6.239, 4.472, 3.758], [4.455, 2.117, 8.581], [2.921, 6.488, 4.041], [7.352, 10.016, 0.05], [9.463, 5.296, 4.099], [7.033, 0.936, 2.245], [9.046, 7.17, 6.116], [9.72, 0.457, 2.269], [0.364, 5.488, 6.321], [3.106, 9.909, 9.73], [3.164, 4.204, 9.791], [10.547, 7.999, 8.369], [7.249, 7.015, 3.861], [8.223, 8.91, 8.026], [5.548, 8.605, 4.892], [3.05, 8.198, 2.199], [5.4, 1.934, 4.532]], "Si": [[4.686, 6.686, 8.133], [4.985, 9.161, 6.323], [6.439, 10.266, 1.367], [0.59, 4.036, 7.079], [3.523, 6.633, 2.538], [0.054, 5.14, 9.902], [1.616, 9.038, 1.977], [5.36, 3.53, 4.746], [8.524, 1.56, 2.378], [7.432, 3.433, 6.88], [0.143, 0.317, 6.751], [2.87, 5.709, 10.285], [6.854, 8.582, 3.902], [6.563, 5.841, 2.957], [10.111, 2.368, 4.657], [3.424, 0.207, 0.426], [9.461, 8.308, 7.18], [9.404, 5.651, 5.638], [4.135, 2.879, 9.958]]}}, "structure_relaxed_by_dft": {"cubic_cell_side_angstrom": 10.583, "positions_angstrom": {"La": [[7.053, 4.689, 10.097], [7.367, 0.617, 8.336], [0.811, 2.21, 1.402], [9.219, 8.347, 10.256], [2.24, 8.628, 8.189], [3.58, 1.815, 6.504]], "Mg": [[2.669, 8.372, 4.431], [9.34, 4.614, 2.317], [6.953, 0.869, 4.93], [9.934, 9.86, 4.077], [2.828, 5.216, 5.664]], "O": [[3.126, 1.864, 0.242], [2.28, 10.555, 1.595], [5.678, 0.006, 6.573], [9.269, 6.011, 9.962], [8.307, 4.679, 6.482], [0.518, 2.889, 3.522], [5.929, 5.819, 8.462], [6.424, 9.012, 2.363], [3.809, 6.867, 9.563], [1.374, 6.111, 9.719], [7.601, 5.482, 1.767], [7.71, 1.902, 6.37], [0.065, 4.073, 8.665], [10.278, 3.038, 6.168], [8.643, 2.123, 4.006], [4.952, 0.09, 0.969], [9.676, 0.658, 7.95], [2.12, 3.691, 6.913], [7.442, 3.123, 8.486], [2.893, 5.748, 1.291], [3.784, 3.791, 4.84], [1.077, 9.078, 3.485], [10.564, 0.853, 5.182], [5.128, 6.406, 2.382], [7.921, 9.667, 4.415], [8.929, 2.782, 1.464], [5.103, 8.26, 7.668], [10.265, 9.342, 6.19], [3.366, 9.272, 6.007], [5.418, 3.289, 0.198], [5.89, 3.743, 6.293], [0.216, 4.404, 0.769], [3.48, 6.413, 7.057], [1.641, 0.352, 7.215], [0.639, 8.586, 0.83], [6.234, 4.487, 3.787], [4.434, 2.107, 8.567], [2.947, 6.457, 4.013], [7.415, 10.033, 0.083], [9.457, 5.263, 4.126], [7.087, 0.941, 2.277], [8.994, 7.15, 6.11], [9.777, 0.464, 2.326], [0.305, 5.481, 6.372], [3.13, 9.943, 9.743], [3.176, 4.218, 9.752], [10.545, 8.017, 8.316], [7.238, 7.029, 3.819], [8.193, 8.878, 8.032], [5.524, 8.598, 4.871], [3.08, 8.196, 2.203], [5.419, 1.919, 4.492]], "Si": [[4.678, 6.7, 8.098], [4.972, 9.166, 6.302], [6.474, 10.3, 1.369], [0.582, 4.04, 7.112], [3.528, 6.614, 2.507], [0.052, 5.145, 9.918], [1.655, 9.052, 1.964], [5.353, 3.505, 4.736], [8.575, 1.557, 2.433], [7.381, 3.405, 6.887], [0.102, 0.295, 6.776], [2.861, 5.715, 10.25], [6.835, 8.586, 3.891], [6.558, 5.826, 2.944], [10.146, 2.37, 4.704], [3.445, 0.248, 0.43], [9.418, 8.297, 7.158], [9.359, 5.623, 5.659], [4.135, 2.893, 9.937]]}}, "run_times": ["a learned potential's quench at 7 K/ps in LAMMPS, 4 melts to a run, 4 runs (400 atoms): 4,060 to 4,275 s each on 4 vCPUs (AMD EPYC).", "a learned potential's quench of 6 small cells in LAMMPS (77 atoms): 297 s on 4 vCPUs (AMD EPYC).", "r²SCAN relaxation, 6 runs (77 to 82 atoms): 37 to 108 s each on 16 vCPUs (AMD EPYC, Intel Xeon).", "r²SCAN single point, 6 runs (77 to 82 atoms): 7 to 16 s each on 16 vCPUs (Intel Xeon).", "HSE06 single point, 6 runs (77 to 82 atoms): 15 to 29 s each on 16 vCPUs (Intel Xeon)."]}